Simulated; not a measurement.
{"property": "local vibrational modes of a defect", "host": "4H-SiC", "formula": "SiC", "defect": "Mg on a site of Si paired with a vacancy of C", "symbol": "Mg_Si–v_C", "charge": "0", "space_group_of_the_host": "P6_3mc", "series": ["Local modes of Mg on a site of Si paired with another defect, in 4H-SiC", "Local modes of Mg_Si–v_C in 4H-SiC, by charge", "Local modes of Mg_Si–v_C(0) across hosts"], "method": "Every value is calculated by DFT, and not measured, in the plane-wave PAW program VASP 6.6.1, and is in the meta-GGA r²SCAN unless it's under another method's name. The cell has 96 sites, on the lattice of r²SCAN in our DFT code, with one mean-value k-point, a cutoff of 500 eV and the PAW files C_GW_new, Mg and Si. Each run began with a rough one in PBEsol. The form and spin that it starts from were the lowest at this charge in HSE06, in a search of many sites, shapes and spins in our DFT code, on an earlier build, in which this charge is stable for some Fermi levels. That leaves out states whose carrier spreads into the host's bands. Such a search misses a lower form in about 4% of cases. r²SCAN relaxed that start, and moved the light atom (Mg#1) by ±0.02 Å along three axes. The other force constants began as the perfect supercell's in r²SCAN, with guessed springs for new bonds. Those that a local mode needs were then calculated, by further moves along it, until at least 95% of it lay along calculated moves. That analysis is by our own code. To compare methods, the screened hybrid HSE06 and the GGAs PBEsol and RPBE were each set to relax the defect in that cell, and to move it there along the highest of those modes, up to three (only the highest of a degenerate set), allowing for a small change in their shape. All keep that one lattice. Each method's own would change its values. There is no dispersion term, spin–orbit coupling, temperature or zero-point expansion of the lattice.", "lab_check": "For modes of heavier atoms, r²SCAN passed a check against 45 measured lines in semiconductors, with none in an oxide. It found no mode for one. Its harmonic values of the rest were 2.0% off on average and 9% at worst, and its changes between defects in one host were 8% off, with the right sign in 269 of the 270 that were over 3%. HSE06 was about 2% off, and PBEsol and RPBE 3 to 4% too low. Over both H and heavier atoms, 45 isotope shifts were 4.6% off. Most of the measured lines were read in abstracts, reviews and tables, and no mode in a gap of the host's bands was among them.", "known_error": "In 95 defects in oxides, nitrides and other crystals with wide gaps, a cell of about twice this size changed local modes by 0.5% on average and 2.6% at most, but for one that relaxed otherwise. A 2×2×2 k-mesh changed those of about 120 defects by 0.2% on average and 3% at most. Harder PAW files at 950 eV changed 115 defects' modes by 0.5% on average and 7% at most. Moving every atom changed three defects' by at most 0.2%. A mode near a band's edge can count as local in one cell and not in another, and one can be missed if it's weakly localised, above all in a gap, or if it lies mostly on a displaced neighbour. Under 1,000 cm⁻¹ HSE06's values, which come from its forces, are now and then rough. ", "definitions": "A local mode here lies outside the perfect crystal's phonon bands (over 1% above their top, or in a gap and 2.5% clear of them), and has at least 30% of its kinetic energy on the light atoms and their neighbours. The defect's other atoms may have modes of their own, which are given apart, and only where they were calculated and lie over 2% above the bands. The point group is that of the atoms within about 3 Å of the defect, to 0.05 Å. Modes that it makes degenerate are given as one, at their mean, since the cell's shape and its k-points can split them, and can lower the point group too. Wavenumbers are harmonic unless they're called anharmonic, and are for each element's commonest isotope. Whether a mode shows in infrared absorption or Raman scattering isn't calculated. A light atom's force constants and own wavenumbers are with every other atom held, along its three principal axes, and aren't lines of a spectrum. Its quartiles are those of the wavenumbers among which its kinetic energy along that axis is shared once all atoms move. Inside the host's bands these are rough, since they rest mostly on the perfect crystal's force constants, and are no sharp lines. A small v is a vacancy.", "structure_in_r²SCAN": {"shape": "One Mg lies on a 4-fold site of Si, with 3 C at 2.08 to 2.10 Å. A 4-fold site of C is empty, 1.78 Å from the Mg.", "point_group": "Cs", "atoms_Å": {"Mg#1": "0.000 0.000 0.000", "C#2": "-1.687 1.048 -0.618", "C#3": "1.688 1.046 -0.620", "C#4": "0.002 0.067 2.097", "C#5": "-3.061 -1.669 -0.560", "C#6": "3.070 -1.667 -0.569", "Si#7": "0.002 0.087 -4.966", "C#8": "0.002 0.096 -3.042"}, "largest_force_left_eV/Å": 0.008}, "electrons_in_r²SCAN": {"net_spin_μB": 0, "least_gap_within_one_spin_at_the_k_point_eV": 1.85, "energies_of_other_net_spins_above_it_unrelaxed_eV": {"2 μB": 1.86}}, "top_of_the_host's_phonon_bands_in_r²SCAN": "956 cm⁻¹, from the force constants of a perfect cell of 160 sites. Those lack the long-range field of the longest longitudinal optical waves, which may lie higher, or in a gap. Without that field a gap among the optical bands can also close, and a mode in it then isn't listed.", "local_modes": [{"r²SCAN_wavenumber_cm⁻¹": 699, "degeneracy": 1, "lies": "in the gap between the host's phonon bands, from 627 to 740 cm⁻¹", "motion": "It's mostly a motion of other atoms, with under a tenth of its kinetic energy on Mg#1.", "shares_of_its_kinetic_energy": {"C#4": 0.46, "Mg#1": 0.04, "C#6": 0.04, "C#3": 0.03, "C#8": 0.03}, "moves_for_a_longest_of_1": {"Mg#1": "0.08 0.02 -0.19", "C#2": "-0.14 0.09 -0.05", "C#3": "-0.19 -0.13 0.08", "C#4": "-0.01 0.10 1.00", "C#5": "0.08 0.02 0.01", "C#6": "0.28 -0.07 0.03", "C#8": "0.03 -0.03 0.24"}, "changes_of_bonds_with_those_moves": {"Mg#1–C#2": 0.17, "Mg#1–C#3": -0.38, "Mg#1–C#4": 1.19}, "isotopes_in_r²SCAN": [{"change": "²⁶Mg in place of ²⁴Mg at Mg#1", "wavenumber_cm⁻¹": 698, "shift_cm⁻¹": -1.0}, {"change": "¹³C in place of ¹²C at C#4", "wavenumber_cm⁻¹": 684, "shift_cm⁻¹": -14.4}], "by_method_cm⁻¹": {"r²SCAN": 699, "HSE06": 701, "PBEsol": 683, "RPBE": 688}, "methods'_range_as_%_of_their_mean": 2.6}, {"r²SCAN_wavenumber_cm⁻¹": 698, "degeneracy": 1, "lies": "in the gap between the host's phonon bands, from 627 to 740 cm⁻¹", "motion": "It's mostly a motion of other atoms, with under a tenth of its kinetic energy on Mg#1.", "shares_of_its_kinetic_energy": {"C#3": 0.14, "C#2": 0.13, "C#5": 0.1, "C#6": 0.09, "C#4": 0.07, "Mg#1": 0.04}, "moves_for_a_longest_of_1": {"Mg#1": "0.38 -0.01 0.13", "C#2": "-0.77 0.50 -0.32", "C#3": "-0.79 -0.53 0.31", "C#4": "-0.05 -0.07 -0.73", "C#5": "0.83 0.25 -0.14", "C#6": "0.78 -0.19 0.05", "Si#7": "0.04 0.00 0.04", "C#8": "0.15 0.02 -0.23"}, "changes_of_bonds_with_those_moves": {"Mg#1–C#2": 1.33, "Mg#1–C#3": -1.27, "Mg#1–C#4": -0.86}, "isotopes_in_r²SCAN": [{"change": "²⁶Mg in place of ²⁴Mg at Mg#1", "wavenumber_cm⁻¹": 696, "shift_cm⁻¹": -1.3}], "by_method_cm⁻¹": {"r²SCAN": 698, "HSE06": 699, "PBEsol": 685, "RPBE": 689}, "methods'_range_as_%_of_their_mean": 2.1}, {"r²SCAN_wavenumber_cm⁻¹": 682, "degeneracy": 1, "lies": "in the gap between the host's phonon bands, from 627 to 740 cm⁻¹", "motion": "It's mostly a motion of other atoms, with under a tenth of its kinetic energy on Mg#1.", "shares_of_its_kinetic_energy": {"C#8": 0.39, "C#2": 0.15, "C#3": 0.14, "Si#7": 0.06, "Mg#1": 0.03}, "moves_for_a_longest_of_1": {"Mg#1": "0.01 -0.12 0.14", "C#2": "-0.49 0.33 -0.22", "C#3": "0.46 0.31 -0.21", "C#4": "0.00 0.01 -0.13", "C#5": "0.09 0.09 -0.01", "C#6": "-0.07 0.09 0.00", "Si#7": "0.00 0.00 -0.26", "C#8": "-0.01 -0.05 1.00"}, "changes_of_bonds_with_those_moves": {"Mg#1–C#2": 0.74, "Mg#1–C#3": 0.69, "Mg#1–C#4": -0.27}, "isotopes_in_r²SCAN": [{"change": "²⁶Mg in place of ²⁴Mg at Mg#1", "wavenumber_cm⁻¹": 682, "shift_cm⁻¹": -0.7}, {"change": "¹³C in place of ¹²C at C#8", "wavenumber_cm⁻¹": 669, "shift_cm⁻¹": -12.8}], "by_method_cm⁻¹": {"r²SCAN": 682, "HSE06": 686, "PBEsol": 673, "RPBE": 676}, "methods'_range_as_%_of_their_mean": 1.9}], "light_atoms_in_r²SCAN": [{"atom": "Mg#1", "neighbours_Å": {"C#2": 2.08, "C#3": 2.08, "C#4": 2.098}, "principal_axes": [{"axis": "-1.00 0.01 0.00", "force_constant_eV/Å²": 14.2, "own_wavenumber_cm⁻¹": 401, "quartiles_cm⁻¹": [250, 320, 470]}, {"axis": "-0.01 -0.39 0.92", "force_constant_eV/Å²": 12.6, "own_wavenumber_cm⁻¹": 377, "quartiles_cm⁻¹": [220, 280, 420]}, {"axis": "0.00 0.92 0.39", "force_constant_eV/Å²": 6.31, "own_wavenumber_cm⁻¹": 267, "quartiles_cm⁻¹": [210, 210, 250]}]}], "bonds_by_method_Å": {"mean from Mg#1 to C#2, C#3 and C#4": {"r²SCAN": 2.086, "HSE06": 2.087, "PBEsol": 2.09, "RPBE": 2.092}}, "host_crystal": {"primitive_cell_Å": ["3.0779 0.0000 0.0000", "-1.5390 2.6655 0.0000", "0.0000 0.0000 10.0772"], "supercell_matrices": {"96 sites": [[4, 2, 0], [-2, 2, 0], [1, 2, 1]]}}, "run_times": ["r²SCAN relaxation, force constants and local modes, in VASP, in the small cell (95 atoms): 6,183 s on 16 vCPUs (Intel Xeon).", "HSE06 relaxation and displacements, in VASP, in the small cell (95 atoms): 1,374 s on 32 vCPUs (AMD EPYC).", "PBEsol relaxation and displacements, in VASP, in the small cell (95 atoms): 245 s on 16 vCPUs (Intel Xeon).", "RPBE relaxation and displacements, in VASP, in the small cell (95 atoms): 464 s on 16 vCPUs (AMD EPYC).", "r²SCAN single point at another spin, in VASP, in the small cell (95 atoms): 218 s on 16 vCPUs (Intel Xeon)."]}